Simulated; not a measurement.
{"formula": "La4Sn2Bi", "space_group": "I-42d", "property": "plasma frequency and Fermi velocity", "method": {"name": "r²SCAN", "program": "The DFT code and BoltzTraP2 26.3.1", "known_error": "In our tests on 28 metals, its plasma frequencies missed the measured ones by 13% in the median and were mostly too high, most of all in the magnets Fe and FeSn, at 1.7 and 2.6 times the measured."}, "notes": ["BoltzTraP2 interpolated the bands from 126 irreducible k-points. The sums over the Fermi surface are at 300 K, without spin–orbit coupling. The plasma frequency is Drude's, unscreened. All electrons are taken to have one mean free path λ, which isn't calculated. Correlations that make electrons heavier are left out.", "These are the figures of the magnetic order that is given, and can change much with that order."], "caution": "The crystal's structure or ground state is in some doubt; see the notes after the results.", "structure": {"cell": {"a": 9.863, "c": 9.858}, "sites": [["La", "16e", 0.0715, 0.1785, 0.309], ["Sn", "8d", 0.3729, 0.25, 0.125], ["Bi", "4a", 0, 0, 0]], "relaxed_in": "r²SCAN", "starting_structure": "a guess, made by putting other elements into another crystal's structure, and relaxing or resizing it with learned potentials"}, "values": {"plasma_frequency_eV": 1.43, "rms_fermi_velocity_1e5_m_per_s": 1.85, "resistivity_times_mean_free_path_1e-16_ohm_m2": 49.0, "lowest_plasma_frequency_eV": 1.35, "highest_plasma_frequency_eV": 1.56, "resistivity_times_mean_free_path_along_best_axis_1e-16_ohm_m2": 42.4, "resistivity_times_mean_free_path_along_worst_axis_1e-16_ohm_m2": 53.1, "spin_polarisation_of_current_percent": 63}, "ground_state": {"method": "r²SCAN", "program": "dft", "energy_above_hull_meV_per_atom": 3, "magnetic_order": "ferromagnetic", "kind_of_order_is_decided_in_this_method": false}, "notes_on_the_results": {"notes": ["The plasma frequency is 1.35 eV in the ab plane and 1.56 along c, with a root mean square of 1.43.", "The resistivity times λ is 53.1 × 10⁻¹⁶ Ω m² in the ab plane and 42.4 along c, with a harmonic mean of 49.0.", "The mean plasma frequency is 1.29 eV for the majority spin and 0.62 eV for the minority spin, which add in squares. In these sums the two spins have 0.57 and 0.21 states per eV and atom, with root-mean-square velocities of 1.95 and 1.55 × 10⁵ m/s. With one relaxation time, the current's spin polarisation is 63%, in favour of the majority spin.", "The remaining notes are on the crystal's structure and ground state.", "The magnetic order is undecided, since the lowest states are too close to rank with confidence. DFT often gives a metal weak moments that the real one lacks, so this one's may not be real."]}, "run_times": {"this_property": ["r²SCAN single point with band energies, 5 runs (14 atoms, 192 k-points, spin-polarised): from 54 s (bands at 27 k-points) to 4.1 min (bands at 320 k-points) on 16 vCPUs (AMD EPYC), summing to 12 min.", "BoltzTraP2, band interpolation and Boltzmann transport, 3 runs (14 atoms, 18 bands): from 3 s (27 irreducible k-points) to 5 s (126 irreducible k-points) on 4 vCPUs (AMD EPYC), summing to 11 s.", "Together these used 3.3 vCPU-hours."]}}